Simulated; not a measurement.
{"formula": "AgTeO4", "space_group": "P2_1/c", "property": "magnetic ground state among collinear orders", "method": {"name": "r²SCAN", "program": "dft", "known_error": "On insulators without a U in our tests, it told rightly whether a magnet has a net moment or is an antiferromagnet in 124 of 135, missed measured ordered moments by 0.4 μB on average, and gave an order to 9 of 22 that really have none. Its competing phases and elements may have used one too. Put on one zero, their energies agreed within 0.13 meV per atom in nine of ten, but about one magnetic run in fifty ended in another state."}, "notes": ["The moments are spins alone, and a site's is that within a sphere whose radius is about 0.4 of its atom's shortest bond.", "The values with spin–orbit coupling rest on a further run, with no atom moved and the spins started along c. All the others leave it out."], "caution": "Some of these results are doubtful; see the notes after them.", "values": {"magnetic_order": "antiferromagnetic", "kind_of_order_is_decided_in_this_method": true, "net_moment_μB_per_formula_unit": 0.0, "site_moments_μB": {"Ag": [0.37, -0.37]}, "with_spin_orbit": {"sizes_of_spin_moments_μB": {"Ag": 0.37}}, "without_it_on_the_same_k_points": {"sizes_of_spin_moments_μB": {"Ag": 0.37}}, "list_of_orders": [{"order": "the ground state's order (spins opposed in all of the Ag–Ag pairs at 3.62 Å, none at 4.83 Å and all at 5.68 Å)", "energy_meV_per_magnetic_atom": -41}, {"order": "spins opposed in all of the Ag–Ag pairs at 3.62 Å, none at 4.83 Å and none at 5.68 Å", "energy_meV_per_magnetic_atom": -39}, {"order": "spins opposed in half of the Ag–Ag pairs at 3.62 Å, all at 4.83 Å and all at 5.68 Å", "energy_meV_per_magnetic_atom": -25}, {"order": "spins opposed in half of the Ag–Ag pairs at 3.62 Å, all at 4.83 Å and none at 5.68 Å", "energy_meV_per_magnetic_atom": -23}, {"order": "no moments", "energy_meV_per_magnetic_atom": 0}]}, "structure": {"cell": {"a": 5.679, "b": 4.829, "c": 5.393, "beta": 105.21}, "sites": [["Ag", "2a", 0, 0, 0], ["Te", "2d", 0.5, 0, 0.5], ["O", "4e", 0.1785, 0.1429, 0.3744], ["O", "4e", 0.3863, 0.6896, 0.2687]], "relaxed_in": "r²SCAN", "starting_structure": "a guess, made by putting other elements into another crystal's structure, and relaxing or resizing it with learned potentials"}, "ground_state": {"method": "r²SCAN", "program": "dft", "energy_above_hull_meV_per_atom": 0}, "notes_on_the_results": {"notes": ["By their coarse meshes of k-points, the list's energies can be several meV off.", "Learned potentials relaxed some other structures of this formula and put them higher, and DFT didn't calculate them, so one may still be lower.", "Spins are opposed in all of the Ag–Ag pairs at 3.62 Å and in none at 4.83 Å. The spins form alternating (1 0 −2) layers, 2.6 Å apart.", "This is the lowest state found from 13 collinear starts. The list's distances and energies, per Ag, are from rougher runs with fewer k-points, on the structure relaxed from parallel spins. With the two compared states relaxed and with the full k-points, this state lies 41 meV per Ag below the state without moments. The list leaves out further states, from −20 up.", "Without a U, the gap in r²SCAN of a compound with moments on an open d shell can be several times too narrow."]}}